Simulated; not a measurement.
{"material": "Fm-3m YN(100) on Pm-3m PbTiO₃(100)", "family": "junctions of semiconductors and insulators", "design": {"substrate": "PbTiO3 Pm-3m", "film": "YN", "fit": 1}, "method": "One abrupt interface between two stoichiometric slabs in vacuum, at 0 K, with the film strained to the substrate. Indices are on the axes of each space group's standard setting. Each crystal was relaxed beforehand in r²SCAN+rVV10 in VASP. The learned potential PET-MAD ranked its faces and endings, and with D3 chose the arrangement, and but for magnetic metals and some other magnets set the film's thinning and inner displacements and each slab's far face, which DFT holds as they are. r²SCAN+rVV10 in our DFT code (PAW, 480 eV, dipole correction) relaxed up to 6 Å on each side of the interface, and the same atoms of each slab alone, for up to three pairs of endings. The values are those of the pair with the highest work of separation less the cost of its two cuts, which is the potential's less what the bare slabs gain in DFT. Band edges are those of the unstrained bulk crystals in HSE06, plus any spin–orbit shift from r²SCAN in VASP, lined up by the atoms' potentials in each slab's middle, and followed to the interface along any field there.", "check_against_measurements": {"summary": "The valence offsets were compared with published measurements on 103 pairs, whatever face was measured, and the conduction offsets on 40, many of them derived from measured gaps. They were 0.91 and 0.93 eV off (root mean square). Half of the valence offsets were within 0.38 eV, but 19 missed by over 1 eV, and the worst by 3.9 eV. Sorted afterwards, those with a face that is said to be made neutral by a partly filled plane, or with a warning of a field, did no better than predicting no change, and those with a gap of over 6 eV were about 1.2 eV off. The work and the dipole are unchecked. About a fifth of the library was added after this comparison: most of its magnets, ordered alloys and semimetals, every crystal of over 24 atoms, and those with Pr, Nd or a noble gas.", "properties": {"valence offset": {"bar": "missed, with a mean error in a change of 0.92 eV, against a bar of 0.35 and 1.76 for predicting no change", "least_change_taken_as_resolved": "0.95 eV"}, "conduction offset": {"bar": "missed, with a mean error in a change of 0.70 eV, against a bar of 0.35 and 1.42 for predicting no change", "least_change_taken_as_resolved": "0.95 eV"}}}, "known_limit": "Our DFT code often warns that a k-mesh, which is shifted off Γ, lacks the crystal's symmetry. For 107 bulk crystals with that warning, the HSE06 gaps were within 0.1 eV of VASP's. Its effect on the slabs is untested.", "warnings": ["Nothing tests how far the two crystals would react in time, or whether this interface could be grown. Other faces, endings or oxygen contents can give very different values."], "substrate": {"formula": "PbTiO3", "space_group": "Pm-3m", "lattice_lengths_A": [3.93, 3.93, 3.93], "face": "(100)", "cells_in_the_ending": 1, "outer_planes_before_relaxing": "TiO₂, PbO at 2.0 Å", "on_the_relaxed_bare_face": "each element's outermost atom lies at a depth of 0.0 Å for O, 0.2 Å for Ti and 1.7 Å for Pb", "hse06_gap_eV": 2.71, "r2scan_rvv10_gap_without_spin_orbit_coupling_eV": 1.91, "spin_orbit_coupling_included": true, "bare_ionisation_energy_eV": 6.46, "bare_electron_affinity_eV": 3.75}, "film": {"formula": "YN", "space_group": "Fm-3m", "lattice_lengths_A": [4.887, 4.887, 4.887], "face": "(100)", "cells_in_the_ending": 1, "outer_planes_before_relaxing": "YN, YN at 2.4 Å", "on_the_relaxed_bare_face": "each element's outermost atom lies at a depth of 0.0 Å for Y and 0.0 Å for N", "note": "The lattice lengths are the unstrained crystal's, and the bare levels the strained film's.", "hse06_gap_eV": 1.06, "r2scan_rvv10_gap_without_spin_orbit_coupling_eV": 0.55, "spin_orbit_coupling_included": true, "bare_ionisation_energy_eV": 4.21, "bare_electron_affinity_eV": 3.15}, "fit": "5 cells of YN(100) on 4 of PbTiO₃(100), with [031] along [010], in 61.8 Å² and 200 atoms; the film is strained by +1.7% and +1.7% in the plane and −0.5% along its normal", "values": {"valence_offset_eV": 0.98, "conduction_offset_eV": -0.67, "work_of_separation_J_per_m2": 1.47, "shortest_distance_across_A": 1.94, "interface_dipole_eV": -1.27, "alignment": "straddling (type I), with the lower conduction edge in YN and the higher valence edge in YN"}, "standard_errors": {}, "definitions": {"valence_offset_eV": "The film's valence edge less the substrate's.", "conduction_offset_eV": "The film's conduction edge less the substrate's.", "work_of_separation_J_per_m2": "The energy to part the interface into two relaxed slabs, with the film still strained.", "shortest_distance_across_A": "The shortest distance between an atom of the substrate and one of the film.", "interface_dipole_eV": "How far joining raises the film's levels against the substrate's, from where a common vacuum level puts them."}, "search": ["the learned potential PET-MAD, with D3's dispersion, relaxed 32 placings of 2 pairs of endings, and has a work of separation of 1.52 J/m² for this one", "PbTiO₃ ends, before relaxing and in one cell of its face, in TiO₂, PbO at 2.0 Å", "YN ends, before relaxing and in one cell of its face, in YN, YN at 2.4 Å"], "other_endings": ["in the same DFT with PbTiO₃ ending in PbO, TiO₂ at 2.0 Å, which ranks 0.75 J/m² behind: valence offset +0.87 eV, conduction offset −0.77 eV, dipole −0.22 eV and work of separation 0.69 J/m², with a bare ionisation energy of 5.31 eV for PbTiO₃ and Y–O nearest across (its joined cell's furthest atom, of Pb, moved 0.63 Å)"], "bonding": "shortest distance across 1.94 Å (N–Ti, the film's atom first); contacts within 1.17 times their covalent radii and 0.7 Å of both atoms' shortest: N–Ti 6.5 per nm² at 1.94–2.70 Å, Y–O 14.6 per nm² at 2.30–2.90 Å, Y–Ti 3.2 per nm² at 3.03–3.04 Å", "structure": {"cell_A": [[7.859, 0.0, 0.0], [0.0, 7.859, 0.0], [0.0, 0.0, 56.0]], "symbols": "Pb O Ti O O Pb O Ti O O Pb O Ti O O Pb O Ti O O Pb O Ti O O Pb O Ti O O Pb O Ti O O Pb O Ti O O Pb O Ti O O Pb O Ti O O Pb O Ti O O Pb O Ti O O Pb O Ti O O Pb O Ti O O Pb O Ti O O Pb O Ti O O Pb O Ti O O Pb O Ti O O Pb O Ti O O Pb O Ti O O Y N Y N Y N Y N Y N Y N Y N Y N Y N Y N Y N Y N Y N Y N Y N Y N Y N Y N Y N Y N Y N Y N Y N Y N Y N Y N Y N Y N Y N Y N Y N Y N Y N Y N Y N Y N Y N Y N Y N Y N Y N Y N Y N Y N Y N Y N Y N Y N Y N Y N", "substrate_atoms": 100, "positions_from_the_learned_potential_A": [[0.44, 0.05, 7.12], [1.83, 1.96, 7.1], [2.09, 1.99, 8.98], [7.82, 1.93, 9.03], [1.84, 7.85, 8.99], [0.21, 0.03, 11.03], [1.88, 1.95, 11.0], [1.96, 1.96, 12.96], [0.0, 1.96, 12.96], [1.96, 0.0, 12.96], [0.0, 0.0, 14.93], [1.96, 1.96, 14.93], [1.96, 1.96, 16.89], [0.0, 1.96, 16.89], [1.96, 0.0, 16.89], [0.0, 0.0, 18.86], [1.96, 1.96, 18.86], [2.03, 2.0, 20.82], [7.79, 1.94, 20.84], [1.93, 0.01, 20.83], [0.13, 0.22, 22.73], [1.78, 2.08, 22.79], [1.58, 2.2, 24.98], [7.63, 1.67, 24.8], [1.87, 0.16, 24.73], [0.44, 3.98, 7.12], [1.83, 5.89, 7.1], [2.09, 5.92, 8.98], [7.82, 5.86, 9.03], [1.84, 3.92, 8.99], [0.21, 3.96, 11.03], [1.88, 5.88, 11.0], [1.96, 5.89, 12.96], [0.0, 5.89, 12.96], [1.96, 3.93, 12.96], [0.0, 3.93, 14.93], [1.96, 5.89, 14.93], [1.96, 5.89, 16.89], [0.0, 5.89, 16.89], [1.96, 3.93, 16.89], [0.0, 3.93, 18.86], [1.96, 5.89, 18.86], [2.07, 5.93, 20.76], [7.84, 5.88, 20.79], [1.87, 3.94, 20.79], [0.26, 3.96, 22.63], [1.98, 5.92, 22.76], [2.17, 6.22, 24.56], [0.18, 6.08, 24.79], [1.8, 4.06, 24.84], [4.37, 0.05, 7.12], [5.76, 1.96, 7.1], [6.02, 1.99, 8.98], [3.89, 1.93, 9.03], [5.77, 7.85, 8.99], [4.14, 0.03, 11.03], [5.81, 1.95, 11.0], [5.89, 1.96, 12.96], [3.93, 1.96, 12.96], [5.89, 0.0, 12.96], [3.93, 0.0, 14.93], [5.89, 1.96, 14.93], [5.89, 1.96, 16.89], [3.93, 1.96, 16.89], [5.89, 0.0, 16.89], [3.93, 0.0, 18.86], [5.89, 1.96, 18.86], [5.91, 2.03, 20.85], [3.88, 1.93, 20.82], [5.8, 7.81, 20.84], [4.13, 0.01, 22.61], [5.71, 1.8, 22.83], [5.69, 1.49, 25.02], [3.8, 1.96, 24.96], [5.78, 7.53, 24.9], [4.37, 3.98, 7.12], [5.76, 5.89, 7.1], [6.02, 5.92, 8.98], [3.89, 5.86, 9.03], [5.77, 3.92, 8.99], [4.14, 3.96, 11.03], [5.81, 5.88, 11.0], [5.89, 5.89, 12.96], [3.93, 5.89, 12.96], [5.89, 3.93, 12.96], [3.93, 3.93, 14.93], [5.89, 5.89, 14.93], [5.89, 5.89, 16.89], [3.93, 5.89, 16.89], [5.89, 3.93, 16.89], [3.93, 3.93, 18.86], [5.89, 5.89, 18.86], [5.98, 5.89, 20.78], [3.91, 5.89, 20.78], [5.87, 3.9, 20.82], [4.06, 3.74, 23.29], [5.94, 5.79, 22.8], [6.27, 5.68, 24.6], [3.95, 5.81, 24.85], [5.99, 3.84, 24.89], [2.46, 7.19, 48.9], [1.67, 4.83, 48.87], [3.25, 1.69, 46.54], [2.46, 7.19, 46.56], [2.46, 7.19, 44.11], [0.11, 0.12, 44.11], [1.68, 4.83, 41.68], [2.46, 7.19, 41.68], [2.46, 7.19, 39.25], [4.82, 6.41, 39.25], [3.25, 1.69, 36.82], [2.46, 7.19, 36.82], [2.46, 7.19, 34.39], [0.11, 0.12, 34.39], [3.25, 1.69, 31.96], [2.46, 7.19, 31.96], [2.42, 7.18, 29.49], [4.78, 6.48, 29.53], [3.46, 1.76, 27.24], [2.33, 6.87, 27.18], [4.03, 4.04, 48.9], [3.25, 1.69, 48.87], [4.82, 6.41, 46.54], [4.03, 4.05, 46.56], [4.04, 4.05, 44.11], [1.68, 4.83, 44.11], [3.25, 1.69, 41.68], [4.04, 4.05, 41.68], [4.04, 4.05, 39.25], [6.39, 3.26, 39.25], [4.82, 6.41, 36.82], [4.04, 4.05, 36.82], [4.04, 4.05, 34.39], [1.68, 4.83, 34.39], [4.82, 6.41, 31.96], [4.04, 4.05, 31.96], [4.03, 4.08, 29.61], [6.45, 3.27, 29.53], [4.62, 6.36, 27.05], [4.03, 4.05, 27.39], [7.18, 5.62, 48.9], [6.39, 3.26, 48.87], [0.11, 0.12, 46.54], [7.18, 5.62, 46.56], [7.18, 5.62, 44.11], [4.82, 6.41, 44.11], [6.39, 3.26, 41.68], [7.18, 5.62, 41.68], [7.18, 5.62, 39.25], [1.68, 4.83, 39.25], [0.11, 0.12, 36.82], [7.18, 5.62, 36.82], [7.18, 5.62, 34.39], [4.82, 6.41, 34.39], [0.11, 0.12, 31.96], [7.18, 5.62, 31.96], [7.18, 5.68, 29.49], [1.63, 4.75, 29.54], [0.17, 7.78, 26.63], [6.87, 5.72, 27.18], [0.89, 2.47, 48.9], [0.1, 0.11, 48.87], [1.68, 4.83, 46.54], [0.89, 2.47, 46.56], [0.89, 2.48, 44.11], [6.39, 3.26, 44.11], [0.11, 0.12, 41.68], [0.89, 2.48, 41.68], [0.89, 2.48, 39.25], [3.25, 1.69, 39.25], [1.68, 4.83, 36.82], [0.89, 2.48, 36.82], [0.89, 2.48, 34.39], [6.39, 3.26, 34.39], [1.68, 4.83, 31.96], [0.89, 2.48, 31.96], [0.89, 2.42, 29.52], [3.26, 1.67, 29.56], [1.78, 4.66, 27.14], [1.26, 2.29, 26.9], [5.61, 0.9, 48.9], [4.82, 6.4, 48.87], [6.4, 3.26, 46.54], [5.6, 0.9, 46.56], [5.61, 0.9, 44.11], [3.25, 1.69, 44.11], [4.82, 6.41, 41.68], [5.61, 0.9, 41.68], [5.61, 0.9, 39.25], [0.11, 0.12, 39.25], [6.39, 3.26, 36.82], [5.61, 0.9, 36.82], [5.61, 0.9, 34.39], [3.25, 1.69, 34.39], [6.39, 3.26, 31.96], [5.61, 0.9, 31.96], [5.68, 0.9, 29.51], [0.09, 0.14, 29.55], [6.3, 3.52, 27.15], [5.71, 1.25, 26.97]], "relaxed_positions_A": [[0.44, 0.05, 7.12], [1.83, 1.96, 7.1], [2.09, 1.99, 8.98], [7.82, 1.93, 9.03], [1.84, 7.85, 8.99], [0.21, 0.03, 11.03], [1.88, 1.95, 11.0], [1.96, 1.96, 12.96], [0.0, 1.96, 12.96], [1.96, 0.0, 12.96], [0.0, 0.0, 14.93], [1.96, 1.96, 14.93], [1.96, 1.96, 16.89], [0.0, 1.96, 16.89], [1.96, 0.0, 16.89], [0.0, 0.0, 18.86], [1.96, 1.96, 18.86], [2.04, 2.0, 20.84], [7.8, 1.94, 20.84], [1.94, 0.0, 20.84], [0.12, 0.21, 22.74], [1.8, 2.07, 22.78], [1.58, 2.2, 25.0], [7.63, 1.64, 24.81], [1.9, 0.17, 24.75], [0.44, 3.98, 7.12], [1.83, 5.89, 7.1], [2.09, 5.92, 8.98], [7.82, 5.86, 9.03], [1.84, 3.92, 8.99], [0.21, 3.96, 11.03], [1.88, 5.88, 11.0], [1.96, 5.89, 12.96], [0.0, 5.89, 12.96], [1.96, 3.93, 12.96], [0.0, 3.93, 14.93], [1.96, 5.89, 14.93], [1.96, 5.89, 16.89], [0.0, 5.89, 16.89], [1.96, 3.93, 16.89], [0.0, 3.93, 18.86], [1.96, 5.89, 18.86], [2.07, 5.92, 20.78], [7.83, 5.87, 20.8], [1.87, 3.94, 20.79], [0.25, 3.97, 22.65], [1.98, 5.9, 22.77], [2.17, 6.23, 24.57], [0.18, 6.11, 24.81], [1.79, 4.06, 24.85], [4.37, 0.05, 7.12], [5.76, 1.96, 7.1], [6.02, 1.99, 8.98], [3.89, 1.93, 9.03], [5.77, 7.85, 8.99], [4.14, 0.03, 11.03], [5.81, 1.95, 11.0], [5.89, 1.96, 12.96], [3.93, 1.96, 12.96], [5.89, 0.0, 12.96], [3.93, 0.0, 14.93], [5.89, 1.96, 14.93], [5.89, 1.96, 16.89], [3.93, 1.96, 16.89], [5.89, 0.0, 16.89], [3.93, 0.0, 18.86], [5.89, 1.96, 18.86], [5.92, 2.03, 20.87], [3.88, 1.94, 20.82], [5.81, 7.81, 20.84], [4.13, 0.02, 22.65], [5.72, 1.81, 22.81], [5.69, 1.49, 25.04], [3.8, 1.97, 24.97], [5.76, 7.53, 24.88], [4.37, 3.98, 7.12], [5.76, 5.89, 7.1], [6.02, 5.92, 8.98], [3.89, 5.86, 9.03], [5.77, 3.92, 8.99], [4.14, 3.96, 11.03], [5.81, 5.88, 11.0], [5.89, 5.89, 12.96], [3.93, 5.89, 12.96], [5.89, 3.93, 12.96], [3.93, 3.93, 14.93], [5.89, 5.89, 14.93], [5.89, 5.89, 16.89], [3.93, 5.89, 16.89], [5.89, 3.93, 16.89], [3.93, 3.93, 18.86], [5.89, 5.89, 18.86], [5.97, 5.89, 20.8], [3.91, 5.89, 20.79], [5.87, 3.9, 20.81], [4.05, 3.75, 23.3], [5.93, 5.79, 22.81], [6.28, 5.68, 24.61], [3.95, 5.81, 24.86], [6.01, 3.84, 24.9], [2.47, 7.19, 48.9], [1.68, 4.83, 48.87], [3.26, 1.69, 46.55], [2.46, 7.19, 46.56], [2.47, 7.19, 44.11], [0.11, 0.12, 44.11], [1.68, 4.84, 41.68], [2.47, 7.19, 41.68], [2.47, 7.19, 39.25], [4.82, 6.41, 39.25], [3.25, 1.69, 36.82], [2.47, 7.19, 36.82], [2.47, 7.19, 34.39], [0.11, 0.12, 34.39], [3.25, 1.69, 31.96], [2.47, 7.19, 31.96], [2.43, 7.19, 29.5], [4.78, 6.48, 29.54], [3.46, 1.78, 27.25], [2.32, 6.87, 27.19], [4.04, 4.05, 48.9], [3.25, 1.69, 48.87], [4.83, 6.41, 46.55], [4.03, 4.05, 46.56], [4.04, 4.05, 44.11], [1.68, 4.84, 44.11], [3.25, 1.69, 41.68], [4.04, 4.05, 41.68], [4.04, 4.05, 39.25], [6.4, 3.26, 39.25], [4.82, 6.41, 36.82], [4.04, 4.05, 36.82], [4.04, 4.05, 34.39], [1.68, 4.84, 34.39], [4.82, 6.41, 31.96], [4.04, 4.05, 31.96], [4.04, 4.08, 29.62], [6.45, 3.27, 29.53], [4.62, 6.37, 27.06], [4.04, 4.05, 27.4], [7.18, 5.62, 48.9], [6.39, 3.26, 48.87], [0.11, 0.12, 46.55], [7.18, 5.62, 46.56], [7.18, 5.62, 44.11], [4.82, 6.41, 44.11], [6.4, 3.26, 41.68], [7.18, 5.62, 41.68], [7.18, 5.62, 39.25], [1.68, 4.84, 39.25], [0.11, 0.12, 36.82], [7.18, 5.62, 36.82], [7.18, 5.62, 34.39], [4.82, 6.41, 34.39], [0.11, 0.12, 31.96], [7.18, 5.62, 31.96], [7.18, 5.69, 29.5], [1.64, 4.76, 29.54], [0.18, 7.79, 26.66], [6.86, 5.73, 27.19], [0.89, 2.47, 48.9], [0.1, 0.12, 48.87], [1.68, 4.84, 46.55], [0.89, 2.48, 46.56], [0.89, 2.48, 44.11], [6.4, 3.26, 44.11], [0.11, 0.12, 41.68], [0.89, 2.48, 41.68], [0.89, 2.48, 39.25], [3.25, 1.69, 39.25], [1.68, 4.84, 36.82], [0.89, 2.48, 36.82], [0.89, 2.48, 34.39], [6.4, 3.26, 34.39], [1.68, 4.84, 31.96], [0.89, 2.48, 31.96], [0.89, 2.43, 29.55], [3.27, 1.66, 29.56], [1.79, 4.66, 27.15], [1.26, 2.29, 26.91], [5.61, 0.9, 48.9], [4.82, 6.4, 48.87], [6.4, 3.26, 46.55], [5.61, 0.9, 46.56], [5.61, 0.91, 44.11], [3.25, 1.69, 44.11], [4.82, 6.41, 41.68], [5.61, 0.91, 41.68], [5.61, 0.91, 39.25], [0.11, 0.12, 39.25], [6.4, 3.26, 36.82], [5.61, 0.91, 36.82], [5.61, 0.91, 34.39], [3.25, 1.69, 34.39], [6.4, 3.26, 31.96], [5.61, 0.91, 31.96], [5.68, 0.9, 29.54], [0.09, 0.14, 29.55], [6.31, 3.53, 27.16], [5.71, 1.25, 26.98]], "largest_force_eV_per_A": 0.075}, "run_times": ["structure search with the learned potential PET-MAD and D3 (200 atoms): 670 s on 16 vCPUs (AMD EPYC).", "r²SCAN+rVV10 potentials and edges of a bulk crystal in our DFT code, 2 runs (2 to 5 atoms): 4 to 7 s each on 16 vCPUs (AMD EPYC).", "HSE06 band edges of a bulk crystal in our DFT code, 2 runs (2 to 5 atoms): 5 s each on 16 vCPUs (AMD EPYC).", "r²SCAN+rVV10 relaxation of a slab in our DFT code, 5 runs (100 to 200 atoms): 51 to 562 s each on 16 vCPUs (AMD EPYC, Intel Xeon).", "r²SCAN+rVV10 single point of a slab in our DFT code, 2 runs (200 atoms): 234 to 267 s each on 60 vCPUs (AMD EPYC).", "r²SCAN+rVV10 single point of a slab in our DFT code, 3 runs (100 atoms): 86 to 123 s each on 16 vCPUs (AMD EPYC)."]}